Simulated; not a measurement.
{"property": "nucleation of a metal on a surface: a small cluster, flat against heaped", "metal": "Co", "atoms": 4, "substrate": "α-cristobalite SiO₂(101) with 4.9 Cl per nm²", "series": ["Co clusters on α-cristobalite SiO₂(101) with 4.9 Cl per nm², by the number of atoms", "Clusters of 4 atoms on α-cristobalite SiO₂(101) with 4.9 Cl per nm², by the metal", "Clusters of 4 Co atoms, by the substrate"], "slab": "The slab was cut from the bulk crystal, with two sheets of tetrahedra. Its lowest layers are held at the bulk's places, and their cut bonds are capped with H. Its top was annealed with the learned potential PET-MAD-S 1.6, and r²SCAN+rVV10 then chose among several forms. Its cell has 104 atoms.", "method": "Plane-wave PAW DFT, with a dipole correction, a 2×2 k-mesh and 0.03 eV of Gaussian smearing, from which the energies are extrapolated to none. r²SCAN+rVV10 (cutoff 570 eV) chose the structures. PBEsol (510 eV) and rev-vdW-DF2 (510 eV) relaxed those again wherever they give a value, with no wider search. All are on r²SCAN+rVV10's lattice. HSE06+D3(BJ) (510 eV) gives single points on r²SCAN+rVV10's structures. In the DFT code each final energy had a search for lower electronic states with collinear spins, which doesn't try every magnetic order. There is no spin–orbit, zero-point or thermal term, and no vibrations were calculated. The free atom is in each method's lowest state, which needn't be the real atom's.", "search": "The learned potentials PET-MAD-S v1.6.0 and PET-OMat-S v1.0.0 (with D3) and a third one relaxed 562 random, grown and altered starts, some of them as deep as the lone adatom, and any that split or came within 4.3 Å of its periodic image was dropped. r²SCAN+rVV10 at 450 eV on a 1×1 k-mesh shifted off Γ began to relax 26 of their low structures, and went on with 17, of which 9 had the full settings. A potential also chose some of the relaxations' steps, but every structure here ends on DFT's own forces (at most 0.06 eV/Å, or 0.08 in the other relaxed methods).", "definitions": "A cluster is heaped if an atom sits on top of others, or stands over 1.2 Å above one and clearly further from the slab, so an upright one counts. Any other is called flat, and can be tilted, puckered or even three-dimensional. Either may be a saddle. One under which a bond of the slab has parted counts apart, as reacted. Reactions, alloying and defects weren't searched for. But for their difference, the energies are of the lower of flat and heaped, and a positive binding is a gain.", "known_errors": "This method missed our own marks against measurements. In r²SCAN+rVV10, dimers' binding on metals had a median error of 47% (0.09 eV; always guessing the measured median gives 34%), too strong in 6 of 14, with the right sign in 10 of 11 changes over 0.1 eV. Lone atoms' binding, nearly all on metals, had a median error of 26% (0.53 eV; always guessing the measured median gives 15%), too strong in 21 of 26, with the right sign in 48 of 62 changes over 0.1 eV. Whether the flat cluster of six is the lower gave the observed wetting in 50 of 59 pairs, and wrongly said 'wets' in 9 and 'does not wet' in 0, while guessing that metals alone are wetted gets 50. No nitride, silica or passivated face was among these. A search of twice the effort from another seed, on 25 random pairs of this sort, ended over 0.1 eV lower for 8 of 129 structures and as much higher for 1 (by at most 1.2 eV, or 11% of that one's binding against free atoms). It found 6 forms that the first hadn't, and missed 3. With a denser mesh (and a metal one layer thicker) or a wider sheet, the binding per atom of 12 clusters of four against free atoms moved by at most 0.09 eV (2%). Heaped less flat moved by at most 0.11 eV (10% of its mean size), but for one case whose new search missed the lowest heap, by 2.0 eV.", "doubts": ["Some of these results are doubtful; see the notes after them."], "energies_eV": {"binding per atom, against lone adatoms": {"r²SCAN+rVV10": 1.31, "rev-vdW-DF2": 1.37, "HSE06+D3(BJ)": 1.23}, "binding of the last atom, against a lone adatom": {"r²SCAN+rVV10": 2.13, "rev-vdW-DF2": 2.29}, "energy per atom over the bulk metal": {"r²SCAN+rVV10": 2.82, "PBEsol": 2.93, "rev-vdW-DF2": 2.77}, "binding per atom, against free atoms": {"r²SCAN+rVV10": 2.07, "PBEsol": 2.89, "rev-vdW-DF2": 2.4, "HSE06+D3(BJ)": 1.27}, "binding against two clusters, of 2 and 2 atoms": {"r²SCAN+rVV10": 2.59, "rev-vdW-DF2": 3.27, "HSE06+D3(BJ)": 1.28}}, "agreement_on_the_sign": {"binding per atom, against lone adatoms": "all 3 methods agree"}, "changes_of_form": ["Of the flat structures that r²SCAN+rVV10 followed, 6 reacted with the surface. So the one that is given may be barely stable, or a saddle."], "reacted_over_the_lowest_intact_in_r²SCAN+rVV10_eV": -3.66, "structures_in_r²SCAN+rVV10": {"surface_cell_ang": [[12.86, 0.0], [-2.05, 12.69]], "flat": {"shape": "planar", "raised_atoms": 0, "distances_between_neighbours_ang": [2.17, 2.17, 2.22, 2.23, 2.6], "each_atom's_nearest_in_the_slab_ang": ["Cl 3.51", "Cl 3.41", "Cl 3.32", "Cl 3.93"], "heights_over_the_clean_slab's_highest_atom_but_H_ang": [2.94, 2.75, 2.7, 2.85], "largest_move_of_a_slab_atom_but_H_ang": 0.05, "bader_charge_e": 0.08, "atoms'_Hirshfeld_moments_muB": [2.6, 2.4, 2.5, 2.5], "moment_of_the_cell_muB": 10.0, "highest_filled_and_lowest_empty_level_on_the_mesh_from_the_vacuum_eV": [-4.5, -3.26], "binding_within_the_cluster_lifted_off_and_frozen_eV": 7.17, "binding_of_that_frozen_cluster_to_the_slab_eV": 0.31, "distance_to_its_periodic_image_ang": 9.5, "atoms_from_its_middle_ang": ["Co -1.14 -0.59 0.13", "Co -0.81 1.59 -0.06", "Co 1.16 0.57 -0.11", "Co 0.79 -1.56 0.04"], "nearest_slab_atoms_ang": ["Cl 3.08 0.42 -2.81", "Cl -0.63 3.59 -2.80", "Cl -0.61 -0.05 -3.30"]}, "heaped": {"shape": "three-dimensional", "raised_atoms": 1, "distances_between_neighbours_ang": [2.26, 2.28, 2.3, 2.3, 2.31, 2.33], "each_atom's_nearest_in_the_slab_ang": ["O 2.28, Cl 2.45", "Si 3.85", "Cl 2.28", "O 1.94, Si 2.23"], "heights_over_the_clean_slab's_highest_atom_but_H_ang": [-0.16, 1.85, 0.47, -0.06], "largest_move_of_a_slab_atom_but_H_ang": 1.16, "bader_charge_e": 0.51, "atoms'_Hirshfeld_moments_muB": [1.7, 1.7, 1.6, 1.2], "moment_of_the_cell_muB": 6.0, "highest_filled_and_lowest_empty_level_on_the_mesh_from_the_vacuum_eV": [-3.55, -2.79], "binding_within_the_cluster_lifted_off_and_frozen_eV": 7.1, "binding_of_that_frozen_cluster_to_the_slab_eV": 1.17, "distance_to_its_periodic_image_ang": 10.6, "atoms_from_its_middle_ang": ["Co -1.20 -0.21 -0.69", "Co -0.18 -0.37 1.32", "Co 0.34 1.37 -0.05", "Co 1.04 -0.79 -0.58"], "nearest_slab_atoms_ang": ["O 1.63 -1.23 -2.38", "Si 0.06 -2.05 -2.13", "O -1.18 -1.10 -2.79", "Cl 1.46 3.15 -0.96", "Cl -3.57 0.39 -0.58", "O -2.29 2.21 -2.42", "Si 2.43 -0.38 -3.47", "Si -3.55 1.21 -2.47", "Si 1.61 2.48 -2.93", "Cl -0.83 -3.59 -0.95"]}, "reacted": {"shape": "planar", "distances_between_neighbours_ang": [2.2, 2.31, 2.37, 2.39, 2.49], "each_atom's_nearest_in_the_slab_ang": ["Cl 2.26, O 2.40, Si 2.43", "O 2.11", "Cl 2.24, Si 2.32", "Cl 2.25, Cl 2.32, Si 2.52"], "heights_over_the_clean_slab's_highest_atom_but_H_ang": [-0.65, -0.78, 0.09, 0.17], "slab_bonds_parted": {"Cl–Si": 2}, "largest_move_of_a_slab_atom_but_H_ang": 3.12, "bader_charge_e": 1.78, "atoms'_Hirshfeld_moments_muB": [2.0, 1.9, 1.9, 2.0], "moment_of_the_cell_muB": 8.0, "highest_filled_and_lowest_empty_level_on_the_mesh_from_the_vacuum_eV": [-5.02, -4.09], "distance_to_its_periodic_image_ang": 9.0, "atoms_from_its_middle_ang": ["Co -1.98 0.64 -0.36", "Co 0.40 0.85 -0.49", "Co 2.02 -0.54 0.38", "Co -0.44 -0.95 0.47"], "nearest_slab_atoms_ang": ["O 1.60 1.66 -2.03", "Cl 1.02 -1.72 2.00", "Cl -2.61 -0.80 1.27", "Si 2.87 0.65 -1.41", "O -3.69 0.91 -2.04", "Si -0.83 -0.72 -2.01", "Cl -0.90 3.00 0.07", "Si 0.47 1.61 -3.19", "O 0.02 -2.15 -2.15", "O -2.32 -1.24 -2.57", "Cl 2.91 -3.27 -0.25", "O -0.27 0.18 -3.30", "Si -3.81 -0.65 -2.59", "O -0.58 2.82 -2.86", "O 3.13 -0.39 -2.69"]}}, "states_in_HSE06+D3(BJ)": {"flat": {"moment_of_the_cell_muB": 10.0, "highest_filled_and_lowest_empty_level_on_the_mesh_from_the_vacuum_eV": [-4.42, -2.72]}, "heaped": {"moment_of_the_cell_muB": 6.0, "highest_filled_and_lowest_empty_level_on_the_mesh_from_the_vacuum_eV": [-4.1, -2.51]}, "clean slab": {"band_edges_from_the_vacuum_on_a_2x2_mesh_through_Gamma_eV": [-9.26, -1.52]}}, "lone_adatom": {"binding_against_the_free_atom_eV": {"r²SCAN+rVV10": 0.76, "rev-vdW-DF2": 1.03, "HSE06+D3(BJ)": 0.03}, "in_r²SCAN+rVV10": {"each_atom's_nearest_in_the_slab_ang": ["O 2.11, Si 2.27, Cl 2.31"], "heights_over_the_clean_slab's_highest_atom_but_H_ang": [-1.14], "largest_move_of_a_slab_atom_but_H_ang": 0.49, "bader_charge_e": 0.37, "atoms'_Hirshfeld_moments_muB": [1.4], "moment_of_the_cell_muB": 1.0, "highest_filled_and_lowest_empty_level_on_the_mesh_from_the_vacuum_eV": [-4.43, -2.5]}}, "free_atom's_unpaired_electrons": {"r²SCAN+rVV10": 3.0, "PBEsol": 3.0, "rev-vdW-DF2": 3.0, "HSE06+D3(BJ)": 3.0}, "bulk_metal_cohesive_energy_eV": {"r²SCAN+rVV10": 4.89, "PBEsol": 5.82, "rev-vdW-DF2": 5.17}, "fcc_Co_over_the_hcp_that_is_the_reference_eV": {"r²SCAN+rVV10": -0.04, "PBEsol": 0.02, "rev-vdW-DF2": 0.02}, "clean_slab_in_r²SCAN+rVV10": {"band_edges_from_the_vacuum_on_a_2x2_mesh_through_Gamma_eV": [-8.56, -1.8]}, "other_runs": "Those of the lone adatom, the clean slab and the other references are in this pair's record of two atoms, and each smaller cluster's in its own.", "notes_on_the_results": {"doubts": ["The lone adatom lies 1.1 Å below the slab's highest atom but H, and so in the surface or a hollow of it.", "Under the heaped cluster of 3, a slab atom over 4.5 Å away moved by 0.5 Å, so its energy may include a change of the surface itself.", "Under the heaped cluster, a slab atom over 4.5 Å away moved by 0.5 Å, so its energy may include a change of the surface itself.", "In r²SCAN+rVV10 the lone adatom has sunk into the surface, while 2 of the 4 atoms of the cluster that the energies use lie over 1.5 Å higher. So its bindings against lone adatoms include the cost of bringing those up, and don't say how atoms bind when they meet on top of the surface.", "The flat cluster rests on top of the surface's caps, 2.9 Å higher than the foot of the heaped one, which reaches between them, so heaped less flat isn't a preference of shape. Starts at the lone adatom's depth left no lower intact flat one, though a flat one between them may have been missed.", "With 4 Co, a flat structure that was about 0.8 eV lower on the rough settings didn't keep that form as it was relaxed further. So the flat one that is left lies high, and the energies that would rest on it are left out.", "With 1, 2, 3 and 4 Co a reacted structure lies lower in r²SCAN+rVV10, so the intact ones that the energies use are only metastable."]}, "run_times": ["relaxations with a learned potential, and not DFT, 5 runs (108 atoms): 1 to 17 s each on one shared H100.", "search for a cluster's structures on the learned potential PET-MAD-S v1.6.0 (108 atoms): 836 s on 8 vCPUs (AMD EPYC).", "search for a cluster's structures on the learned potential PET-OMat-S v1.0.0 (108 atoms): 649 s on 8 vCPUs (AMD EPYC).", "r²SCAN+rVV10 points of a first look at a cluster, in the DFT code, 8 runs (108 atoms): 217 to 1,062 s each on 8 vCPUs (AMD EPYC 9755, Intel Xeon).", "r²SCAN+rVV10 points of a first look at a cluster (first steps chosen on PET-MAD-S v1.6.0, corrected to them), in the DFT code, 5 runs (108 atoms): 237 to 484 s each on 8 vCPUs (AMD EPYC, AMD EPYC 9755, Intel Xeon).", "r²SCAN+rVV10 points of a first look at a cluster (first steps chosen on PET-OMat-S v1.0.0, corrected to them), in the DFT code, 9 runs (108 atoms): 259 to 1,078 s each on 8 vCPUs (AMD EPYC, AMD EPYC 9755, Intel Xeon).", "r²SCAN+rVV10 points that relax a cluster, in the DFT code, 8 runs (108 atoms): 290 to 2,950 s each on 8 vCPUs (AMD EPYC, Intel Xeon).", "r²SCAN+rVV10 points that relax a cluster (first steps chosen on PET-OMat-S v1.0.0, corrected to them), in the DFT code, 4 runs (108 atoms): 943 to 2,387 s each on 8 vCPUs (AMD EPYC, AMD EPYC 9755, Intel Xeon).", "r²SCAN+rVV10 points that relax a cluster (first steps chosen on PET-MAD-S v1.6.0, corrected to them), in the DFT code, 2 runs (108 atoms): 678 to 3,297 s each on 8 vCPUs (AMD EPYC 9755, Intel Xeon).", "r²SCAN+rVV10 points that relax a cluster, with the search for lower states, in the DFT code, 11 runs (108 atoms): 1,444 to 6,125 s each on 16 vCPUs (AMD EPYC, AMD EPYC 9755, Intel Xeon, Intel Xeon 6975P-C).", "r²SCAN+rVV10 points that relax a cluster, with the search for lower states (first steps chosen on PET-MAD-S v1.6.0, corrected to them), in the DFT code (108 atoms): 6,068 s on 16 vCPUs (Intel Xeon).", "search for a cluster's structures at the lone adatom's depth, on the learned potential PET-MAD-S v1.6.0, 2 runs (108 atoms): 173 to 228 s each on 16 vCPUs (AMD EPYC, Intel Xeon).", "search for a cluster's structures at the lone adatom's depth, on the learned potential PET-OMat-S v1.0.0, 2 runs (108 atoms): 178 to 180 s each on 16 vCPUs (AMD EPYC, Intel Xeon).", "r²SCAN+rVV10 points of a first look at a cluster (first steps chosen on PET-MAD-S v1.6.0, corrected to them), in the DFT code (108 atoms): 31 s on one H100.", "r²SCAN+rVV10 points of a first look at a cluster (first steps chosen on PET-OMat-S v1.0.0, corrected to them), in the DFT code, 3 runs (108 atoms): 22 to 37 s each on one H100.", "r²SCAN+rVV10 points that relax a cluster (first steps chosen on PET-OMat-S v1.0.0, corrected to them), in the DFT code, 2 runs (108 atoms): 66 to 90 s each on one H100.", "r²SCAN+rVV10 points that relax a cluster (first steps chosen on PET-MAD-S v1.6.0, corrected to them), in the DFT code (108 atoms): 83 s on one H100.", "r²SCAN+rVV10 points that relax a cluster, with the search for lower states (first steps chosen on PET-OMat-S v1.0.0, corrected to them), in the DFT code (108 atoms): 72 s on one H100.", "PBEsol points that relax a cluster, with the search for lower states, in the DFT code, 2 runs (108 atoms): 369 to 751 s each on 16 vCPUs (AMD EPYC, Intel Xeon).", "rev-vdW-DF2 points that relax a cluster, with the search for lower states, in the DFT code, 2 runs (108 atoms): 586 to 1,539 s each on 16 vCPUs (Intel Xeon).", "HSE06+D3(BJ) single point of a cluster on its slab, with the search for lower states, in the DFT code (108 atoms): 647 s on one H100.", "r²SCAN+rVV10 single points of a cluster lifted off its slab, with the search for lower states, in the DFT code, 2 runs (4 atoms): 882 to 958 s each on 8 vCPUs (Intel Xeon).", "HSE06+D3(BJ) single point of a cluster on its slab, with the search for lower states, in the DFT code (108 atoms): 9,074 s on 32 vCPUs (AMD EPYC)."]}